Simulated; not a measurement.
{"material": "Fddd InOF(100) on I4/m Ga₂Te₅(101)", "family": "junctions of semiconductors and insulators", "design": {"substrate": "Ga2Te5", "film": "InOF", "fit": 1}, "method": "One abrupt interface between two stoichiometric slabs in vacuum, at 0 K, with the film strained to the substrate. Indices are on the axes of each space group's standard setting. Each crystal was relaxed beforehand in r²SCAN+rVV10 in VASP. The learned potential PET-MAD ranked its faces and endings, and with D3 chose the arrangement, and but for magnetic metals and some other magnets set the film's thinning and inner displacements and each slab's far face, which DFT holds as they are. r²SCAN+rVV10 in our DFT code (PAW, 480 eV, dipole correction) relaxed up to 6 Å on each side of the interface, and the same atoms of each slab alone, for up to three pairs of endings. The values are those of the pair with the highest work of separation less the cost of its two cuts, which is the potential's less what the bare slabs gain in DFT. Band edges are those of the unstrained bulk crystals in HSE06, plus any spin–orbit shift from r²SCAN in VASP, lined up by the atoms' potentials in each slab's middle, and followed to the interface along any field there.", "check_against_measurements": {"summary": "The valence offsets were compared with published measurements on 103 pairs, whatever face was measured, and the conduction offsets on 40, many of them derived from measured gaps. They were 0.91 and 0.93 eV off (root mean square). Half of the valence offsets were within 0.38 eV, but 19 missed by over 1 eV, and the worst by 3.9 eV. Sorted afterwards, those with a face that is said to be made neutral by a partly filled plane, or with a warning of a field, did no better than predicting no change, and those with a gap of over 6 eV were about 1.2 eV off. The work and the dipole are unchecked. About a fifth of the library was added after this comparison: most of its magnets, ordered alloys and semimetals, every crystal of over 24 atoms, and those with Pr, Nd or a noble gas.", "properties": {"valence offset": {"bar": "missed, with a mean error in a change of 0.92 eV, against a bar of 0.35 and 1.76 for predicting no change", "least_change_taken_as_resolved": "0.95 eV"}, "conduction offset": {"bar": "missed, with a mean error in a change of 0.70 eV, against a bar of 0.35 and 1.42 for predicting no change", "least_change_taken_as_resolved": "0.95 eV"}}}, "known_limit": "Our DFT code often warns that a k-mesh, which is shifted off Γ, lacks the crystal's symmetry. For 107 bulk crystals with that warning, the HSE06 gaps were within 0.1 eV of VASP's. Its effect on the slabs is untested.", "warnings": ["Nothing tests how far the two crystals would react in time, or whether this interface could be grown. Other faces, endings or oxygen contents can give very different values."], "caution": "Some of these results are doubtful; see the notes after them.", "substrate": {"formula": "Ga2Te5", "space_group": "I4/m", "lattice_lengths_A": [8.016, 8.016, 6.861], "face": "(101)", "cells_in_the_ending": 1, "outer_planes_before_relaxing": "Te, Ga at 0.4 Å, Te at 0.8 Å, Te at 1.7 Å", "on_the_relaxed_bare_face": "each element's outermost atom lies at a depth of 0.0 Å for Te and 1.5 Å for Ga", "hse06_gap_eV": 1.5, "r2scan_rvv10_gap_without_spin_orbit_coupling_eV": 1.18, "spin_orbit_coupling_included": true, "bare_ionisation_energy_eV": 5.47, "bare_electron_affinity_eV": 3.98}, "film": {"formula": "InOF", "space_group": "Fddd", "lattice_lengths_A": [7.045, 8.39, 10.218], "face": "(100)", "cells_in_the_ending": 1, "outer_planes_before_relaxing": "F, In₂O₂ at 0.9 Å, F₂ at 1.8 Å, In₂O₂ at 2.6 Å (the cut goes through a plane of F₂, and leaves it partly filled, with F)", "on_the_relaxed_bare_face": "each element's outermost atom lies at a depth of 0.0 Å for F, 1.5 Å for In and 1.5 Å for O", "note": "The lattice lengths are the unstrained crystal's, and the bare levels the strained film's.", "hse06_gap_eV": 3.14, "r2scan_rvv10_gap_without_spin_orbit_coupling_eV": 2.12, "spin_orbit_coupling_included": true, "bare_ionisation_energy_eV": 9.49, "bare_electron_affinity_eV": 6.35}, "fit": "1 cell of InOF(100) on 1 of Ga₂Te₅(101), with [01-1] along [1-1-1], in 42.3 Å² and 101 atoms; the film is strained by +3.3% and −4.5% in the plane and +1.5% along its normal", "values": {"valence_offset_eV": -2.6, "conduction_offset_eV": -0.95, "work_of_separation_J_per_m2": 1.15, "shortest_distance_across_A": 1.89, "interface_dipole_eV": 1.42, "alignment": "staggered (type II), with the lower conduction edge in InOF and the higher valence edge in Ga₂Te₅"}, "standard_errors": {}, "definitions": {"valence_offset_eV": "The film's valence edge less the substrate's.", "conduction_offset_eV": "The film's conduction edge less the substrate's.", "work_of_separation_J_per_m2": "The energy to part the interface into two relaxed slabs, with the film still strained.", "shortest_distance_across_A": "The shortest distance between an atom of the substrate and one of the film.", "interface_dipole_eV": "How far joining raises the film's levels against the substrate's, from where a common vacuum level puts them."}, "search": ["the learned potential PET-MAD, with D3's dispersion, relaxed 32 placings, and has a work of separation of 1.16 J/m² for this one", "Ga₂Te₅ ends, before relaxing and in one cell of its face, in Te, Ga at 0.4 Å, Te at 0.8 Å, Te at 1.7 Å", "InOF ends, before relaxing and in one cell of its face, in F, In₂O₂ at 0.9 Å, F₂ at 1.8 Å, In₂O₂ at 2.6 Å (the cut goes through a plane of F₂, and leaves it partly filled, with F)"], "other_endings": [], "bonding": "shortest distance across 1.89 Å (F–Ga, the film's atom first); contacts within 1.17 times their covalent radii and 0.7 Å of both atoms' shortest: F–Ga 2.4 per nm² at 1.89 Å, O–Ga 2.4 per nm² at 1.95 Å, In–Te 4.7 per nm² at 2.75–2.89 Å", "structure": {"cell_A": [[6.626, 0.0, 0.0], [1.776, 6.383, 0.0], [0.0, 0.0, 60.48]], "symbols": "Te Ga Te Te Te Ga Te Te Ga Te Te Te Ga Te Te Ga Te Te Te Ga Te Te Ga Te Te Te Ga Te Te Ga Te Te Te Ga Te F In In O O F F In In O O F F In In O O F F In In O O F F In In O O F F In In O O F F In In O O F F In In O O F F In In O O F F In In O O F F In In O O F", "substrate_atoms": 35, "positions_from_the_learned_potential_A": [[3.45, 4.49, 7.29], [2.31, 2.76, 8.72], [6.55, 1.8, 8.28], [5.63, 4.57, 9.08], [3.33, 0.95, 10.31], [0.71, 0.62, 10.54], [1.69, 4.56, 10.95], [6.38, 1.68, 12.78], [7.35, 5.58, 13.2], [4.73, 5.31, 13.54], [2.26, 1.71, 14.5], [1.55, 4.5, 15.47], [5.57, 4.23, 15.81], [4.75, 1.75, 16.22], [4.61, 5.36, 18.0], [3.79, 2.88, 18.41], [1.18, 2.61, 18.75], [7.11, 5.4, 19.72], [4.63, 1.8, 20.68], [2.02, 1.53, 21.02], [2.98, 5.43, 21.44], [1.05, 2.67, 23.21], [0.24, 0.18, 23.62], [6.03, 6.29, 23.96], [3.55, 2.7, 24.93], [2.85, 5.49, 25.89], [6.87, 5.22, 26.23], [6.05, 2.73, 26.65], [4.09, 0.0, 28.35], [5.05, 3.94, 28.81], [2.53, 3.51, 29.31], [1.82, 6.23, 30.0], [6.03, 2.76, 30.96], [1.9, 2.54, 31.98], [4.24, 6.37, 31.72], [0.92, 0.73, 53.19], [3.07, 6.01, 51.63], [5.01, 3.66, 51.16], [5.22, 5.63, 51.62], [2.95, 3.91, 51.51], [6.87, 2.81, 51.03], [7.84, 6.36, 50.65], [4.13, 0.2, 49.86], [2.07, 2.82, 49.91], [1.98, 0.65, 49.84], [4.25, 2.33, 49.74], [5.75, 4.52, 49.1], [2.27, 4.63, 48.84], [5.43, 2.71, 47.94], [0.78, 0.19, 48.08], [0.93, 2.35, 48.06], [5.25, 0.56, 48.03], [4.44, 6.14, 47.22], [3.55, 3.06, 47.1], [1.67, 3.4, 46.25], [6.32, 5.97, 46.25], [6.15, 3.81, 46.25], [1.84, 5.56, 46.25], [1.46, 1.49, 45.36], [4.76, 1.49, 45.36], [3.01, 5.97, 44.46], [4.98, 3.39, 44.46], [5.16, 5.56, 44.46], [2.84, 3.81, 44.46], [6.87, 3.08, 43.57], [7.76, 6.29, 43.57], [4.09, 0.2, 42.68], [2.12, 2.78, 42.68], [1.95, 0.61, 42.68], [4.26, 2.37, 42.68], [5.66, 4.68, 41.79], [2.34, 4.69, 41.78], [5.44, 2.78, 40.89], [0.78, 0.2, 40.89], [0.95, 2.37, 40.89], [5.26, 0.62, 40.89], [4.44, 6.27, 40.0], [3.55, 3.09, 39.99], [1.67, 3.4, 39.1], [6.32, 5.97, 39.1], [6.15, 3.81, 39.11], [1.84, 5.56, 39.1], [1.36, 1.56, 38.08], [4.71, 1.47, 38.17], [3.03, 5.97, 37.36], [4.95, 3.38, 37.36], [5.16, 5.54, 37.28], [2.82, 3.81, 37.33], [6.73, 3.17, 36.18], [7.77, 6.26, 36.45], [4.12, 0.16, 35.51], [2.11, 2.78, 35.57], [1.97, 0.63, 35.54], [4.21, 2.36, 35.55], [5.41, 4.78, 34.36], [2.32, 4.67, 34.7], [5.42, 2.75, 33.85], [0.73, 0.18, 33.88], [0.98, 2.46, 33.68], [5.35, 0.64, 33.82], [3.44, 3.22, 32.81]], "relaxed_positions_A": [[3.45, 4.49, 7.29], [2.31, 2.76, 8.72], [6.55, 1.8, 8.28], [5.63, 4.57, 9.08], [3.33, 0.95, 10.31], [0.71, 0.62, 10.54], [1.69, 4.56, 10.95], [6.38, 1.68, 12.78], [7.35, 5.58, 13.2], [4.73, 5.31, 13.54], [2.26, 1.71, 14.5], [1.55, 4.5, 15.47], [5.57, 4.23, 15.81], [4.75, 1.75, 16.22], [4.61, 5.36, 18.0], [3.79, 2.88, 18.41], [1.18, 2.61, 18.75], [7.11, 5.4, 19.72], [4.63, 1.8, 20.68], [2.02, 1.53, 21.02], [2.98, 5.43, 21.44], [1.05, 2.67, 23.21], [0.24, 0.18, 23.62], [6.03, 6.29, 23.96], [3.55, 2.7, 24.93], [2.85, 5.49, 25.89], [6.87, 5.22, 26.23], [6.05, 2.73, 26.65], [4.11, -0.0, 28.38], [5.03, 3.93, 28.78], [2.51, 3.51, 29.32], [1.8, 6.21, 30.01], [6.01, 2.77, 30.96], [1.88, 2.54, 31.96], [4.28, 6.37, 31.74], [0.91, 0.71, 53.17], [3.06, 5.98, 51.61], [5.0, 3.63, 51.14], [5.21, 5.6, 51.6], [2.95, 3.88, 51.49], [6.87, 2.78, 51.01], [7.83, 6.33, 50.63], [4.12, 0.17, 49.84], [2.07, 2.79, 49.89], [1.98, 0.62, 49.82], [4.25, 2.31, 49.72], [5.74, 4.49, 49.09], [2.26, 4.61, 48.82], [5.42, 2.68, 47.92], [0.77, 0.16, 48.06], [0.92, 2.33, 48.04], [5.24, 0.53, 48.01], [4.44, 6.11, 47.2], [3.55, 3.03, 47.08], [1.66, 3.37, 46.23], [6.32, 5.95, 46.23], [6.15, 3.78, 46.23], [1.83, 5.53, 46.23], [1.45, 1.47, 45.34], [4.75, 1.47, 45.34], [3.0, 5.95, 44.44], [4.97, 3.37, 44.44], [5.15, 5.53, 44.44], [2.83, 3.78, 44.44], [6.86, 3.06, 43.55], [7.75, 6.26, 43.55], [4.09, 0.18, 42.66], [2.11, 2.75, 42.66], [1.94, 0.59, 42.66], [4.26, 2.34, 42.66], [5.65, 4.66, 41.77], [2.33, 4.66, 41.76], [5.43, 2.76, 40.87], [0.77, 0.18, 40.87], [0.95, 2.34, 40.87], [5.26, 0.59, 40.87], [4.43, 6.25, 39.98], [3.55, 3.07, 39.98], [1.66, 3.37, 39.09], [6.32, 5.95, 39.08], [6.15, 3.78, 39.09], [1.83, 5.53, 39.09], [1.37, 1.49, 38.16], [4.68, 1.48, 38.23], [3.01, 5.94, 37.31], [4.95, 3.35, 37.32], [5.14, 5.52, 37.28], [2.82, 3.77, 37.33], [6.79, 3.14, 36.28], [7.72, 6.31, 36.54], [4.11, 0.14, 35.49], [2.11, 2.78, 35.53], [1.96, 0.63, 35.54], [4.22, 2.35, 35.53], [5.4, 4.72, 34.44], [2.3, 4.74, 34.82], [5.39, 2.72, 33.78], [0.75, 0.18, 33.85], [0.96, 2.47, 33.69], [5.37, 0.6, 33.84], [3.38, 3.25, 32.87]], "largest_force_eV_per_A": 0.05}, "notes_on_the_results": {"warnings": ["In the slab of InOF, the elements' potentials have shifted from the bulk's by amounts that differ by 0.32 eV, and their mean places its edges.", "InOF's bare levels, and so the dipole, are those of its partly filled plane, and may be far from a real surface's. So may the line-up, where the crystals hardly bond.", "The joined cell has rearranged, moving an atom of Ga in Ga₂Te₅ by 1.5 Å, and another search could end elsewhere."]}, "run_times": ["structure search with the learned potential PET-MAD and D3 (101 atoms): 336 s on 16 vCPUs (Intel Xeon).", "r²SCAN+rVV10 potentials and edges of a bulk crystal in our DFT code, 2 runs (7 to 12 atoms): 7 to 18 s each on 16 vCPUs (AMD EPYC, Intel Xeon).", "HSE06 band edges of a bulk crystal in our DFT code, 2 runs (7 to 12 atoms): 8 to 10 s each on 16 vCPUs (AMD EPYC).", "r²SCAN+rVV10 relaxation of a slab in our DFT code, 3 runs (35 to 101 atoms): 57 to 643 s each on 16 vCPUs (AMD EPYC, Intel Xeon).", "r²SCAN+rVV10 single point of a slab in our DFT code, 3 runs (35 to 101 atoms): 31 to 212 s each on 16 vCPUs (Intel Xeon)."]}